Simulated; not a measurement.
{"formula": "Cu5Si2S7", "space_group": "C2", "property": "orbital make-up of the electronic states", "method": {"name": "r²SCAN, with Löwdin's projections of the states", "program": "our DFT code", "known_error": "In our tests on 61 crystals, our DFT code and VASP agreed within 0.05 eV on a centre and 1 point on a share nine times in ten, but another choice of orbitals often changes a share by 10 to 60% of itself, and typically moves a centre by 0.1 eV, or by 0.3 for an early metal's d and 0.7 for a metal's p."}, "notes": ["Our DFT code projects the states on free atoms' orbitals, made orthogonal by Löwdin's method, and our own script averages over energy, so counts and shares are approximate.", "A shell's centre is the mean energy of the middle 80% of its filled states, over all its element's atoms, and its marks are the means around their 10% and 90% points. Its count includes its share of the bonds, so a formally empty shell has one too.", "Energies are from the Fermi level, and states are counted down to −12 eV, or −17 for Si 3p and S 3p. A shell may have gaps between its marks, so its centre is a mean and needn't be a level. Weight in a distant band can pull a mark far out, and the centre too.", "Densities of states are of both spins, and are converged to about 5%, except beside narrow peaks and in dips. Those at the Fermi level are averaged over about 0.1 eV, so beside a steep edge they take in its tail.", "The rest of the states lies in shells that aren't named, such as most elements' outer s, or in no orbital, as between the atoms. Most metals' empty p shells aren't projected on, so their neighbours' counts and shares take in part of that weight."], "structure": {"cell": {"a": 11.506, "b": 5.28, "c": 8.123, "beta": 98.62}, "sites": [["Cu", "2a", 0, 0, 0], ["Cu", "4c", 0.1418, 0.9829, 0.4337], ["Cu", "4c", 0.2106, 0.4922, 0.1409], ["Si", "4c", 0.0736, 0.506, 0.7175], ["S", "2b", 0, 0.2643, 0.5], ["S", "4c", 0.0652, 0.7351, 0.2176], ["S", "4c", 0.1408, 0.2534, 0.9141], ["S", "4c", 0.2133, 0.7262, 0.6483]], "relaxed_in": "r²SCAN", "starting_structure": "a guess, made by putting other elements into another crystal's structure, and relaxing or resizing it with learned potentials"}, "values": {"filled_shells": {"Cu 3d": {"electrons_per_atom": 9.7, "centre_eV": -2.02, "lower_mark_eV": -4.1, "upper_mark_eV": -0.8}, "Si 3p": {"electrons_per_atom": 2.2, "centre_eV": null, "lower_mark_eV": null, "upper_mark_eV": -2.4}, "S 3p": {"electrons_per_atom": 4.8, "centre_eV": -4.28, "lower_mark_eV": -6.8, "upper_mark_eV": -0.8}}, "states_at_the_fermi_level_per_eV_per_atom": 0.52, "mean_states_per_eV_per_atom_in_ranges_from_the_fermi_level": {"−1.5 to 0 eV": 1.0, "−0.3 to 0 eV": 0.65, "0 to 0.3 eV": 0.24, "0 to 1.5 eV": 0.048}, "shares_at_the_fermi_level_percent": {"Cu 3d": 48, "S 3p": 47, "Si 3p": 1, "the rest": 4}, "states_at_the_fermi_level_per_eV_per_atom_of_its_element": {"Cu 3d": 0.71, "Si 3p": 0.049, "S 3p": 0.49}}, "ground_state": {"method": "r²SCAN", "program": "our DFT code", "energy_above_hull_meV_per_atom": 0, "magnetic_order": "none"}, "notes_on_the_results": {"notes": ["Part of Si 3p lies far down, among the s bands, which pull its lower mark down to −14.2 eV, and can pull its centre too, which comes out at −7.71 eV, so neither is given as a value.", "Within 1.5 eV of the Fermi level the density of states, per eV and atom and averaged over about 0.1 eV, is highest (1.42) at −1.40 eV. It stays above half of that from −2.38 to −0.33 eV, which reaches beyond those 1.5 eV. Within 1.5 eV of the Fermi level it is lowest (0.000) at +1.30 eV."]}, "run_times": {"this_property": ["Our DFT code, r²SCAN single point with density of states (14 atoms, 320 k-points, 1,568-point k-mesh for the density of states): 2.0 min on 16 vCPUs (AMD EPYC)."]}}